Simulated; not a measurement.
{"property": "how strain changes a point defect's energies", "host": "wurtzite GaN", "formula": "GaN", "defect": "B on a site of Ga paired with an interstitial F", "symbol": "B_Ga–F_i", "method": "Plane-wave PAW DFT, in a supercell of 300 sites with one k-point at Γ, Gaussian smearing of 0.01 eV and no symmetry, at 0 K and without vibrations, dispersion or spin–orbit coupling. Each charge starts from its own lowest site, structure and spin, which a search of many sites, rebonded shapes and random moves had found in r²SCAN and HSE06, without strain and with an older build. HSE06 relaxed the atoms to 0.005 eV/Å without strain, and to 0.01 at each strain of the series. DD-r²SCAN and r²SCAN each moved the atoms again, without strain. Each method has its own lattice and elastic constants, and its cutoff's middle is 510 eV in HSE06, 570 eV in DD-r²SCAN and 570 eV in r²SCAN. DD-r²SCAN is a dielectric-dependent global hybrid on r²SCAN, whose 18.4% of exact exchange is the inverse of r²SCAN's optical permittivity. G₀W₀ gives only the slope of the host's gap, on r²SCAN's orbitals and lattice and among 6×6×2 k-points, and warned that its gap or screening isn't converged. Each relaxed cell was searched for lower electronic states, with an open shell's net spin held. A strained one starts from the unstrained structure and magnetic order, so another form may come lower under strain. Dipoles come from the stress less the perfect supercell's, averaged over the defect's own symmetry. Charged formation energies have Kumagai and Oba's correction, with r²SCAN's static permittivity and its slope in the strain. Their dipoles take the band edge's own slope, in place of the program's estimated offset.", "known_error": "Against measurements, and as a share of their mean size, HSE06 missed the volumes of 12 dopants in Si, Ge, GaAs and diamond by 20% on average, the pressure shifts of 16 levels in Si, Ge, GaAs and InP by 19%, and the traceless dipoles of 6 defects in Si and diamond by 26%, with every clear sign right. Most of those levels' shifts are largely the band's own. No other host was checked, and so no oxide or nitride.", "definitions": "Strain and stress are positive in tension. The conventional cell's a lies along x and its b in the plane of x and y, and tensors are listed as xx, yy, zz, yz, xz and xy. The elastic dipole is minus the formation energy's slope in the strain, with the atoms' chemical potentials fixed. The relaxation volume is that energy's slope in the pressure, where 1 Å³ is 6.24 meV/GPa. It's the crystal's change of volume at a fixed number of sites. An atom's listed neighbours are only its nearest, and may leave out bonds that are over about a tenth longer. A charged defect's values depend on where its electrons go, and have the Fermi level tied to the valence band's top unless they name the conduction band. Where a strain splits either edge, dipoles and slopes take its mean, while the series takes the highest valence state and the lowest conduction one. Under biaxial strain the crystal is a film on the named plane with a free face, and under uniaxial stress a bar along the named direction with free sides, both by linear elasticity. Slopes are for the printed orientation under each equivalent plane or direction. The series takes at each sign the one that lowers the energy most, as if the defect could turn. Each charge is oriented and turned by itself, so the difference of two charges' printed slopes needn't be a level's. The values hold only for the printed form and its copies under the host's symmetry. Any form on an unlike site or along an unlike bond (basal instead of along c, or the reverse) wasn't strained, though it can lie close in energy and have slopes of the other sign.", "notes": ["By the search it can also take the charge +1, at which it wasn't strained."], "host_crystal": {"space_group": "P6_3mc", "a_b_c_Å": {"HSE06": [3.185, 3.185, 5.178], "DD-r²SCAN": [3.171, 3.171, 5.157], "r²SCAN": [3.184, 3.184, 5.184]}, "volume_per_atom_Å3": {"HSE06": 11.37, "DD-r²SCAN": 11.23, "r²SCAN": 11.38}, "bulk_modulus_GPa": {"HSE06": 199, "DD-r²SCAN": 209, "r²SCAN": 196}, "elastic_constants_in_HSE06_GPa": {"C11": 368, "C12": 134, "C13": 96, "C33": 402, "C44": 101, "C66": 117}, "band_gap_eV": {"HSE06": 3.22, "DD-r²SCAN": 3.81, "r²SCAN": 2.37}, "gap_under_pressure_meV_per_GPa": {"HSE06": 38.6, "DD-r²SCAN": 37.6, "r²SCAN": 35.7, "G₀W₀": 46.2}, "dipole_to_add_per_unit_charge_for_the_conduction_band_in_HSE06_eV": [5.9, 5.9, 11.2, 0.0, 0.0, 0.0]}, "states": [{"charge": 0, "net_spin_μB": 1, "structure_in_HSE06": {"point_group_within_0.04_Å": "m", "in_words": "One B has 1 F at 1.38 Å and 3 N at 1.62 to 1.63 Å, and lies 0.45 Å from a site of Ga, which in the perfect crystal has 4 neighbours at a mean 1.95 Å. One F lies between the sites, with 1 B at 1.38 Å. One N lies between the sites, with 3 Ga at 1.90 to 1.92 Å and 1 F at 2.00 Å. A site of N, which in the perfect crystal has 4 neighbours at a mean 1.95 Å, is empty, with 3 Ga at 2.06 to 2.10 Å and 1 B at 2.40 Å from its middle. The largest moments, in μB, are 0.72 on N.", "nearest_atoms_Å": ["N 1.29 0.74 -0.56", "B -1.46 -0.84 0.59", "F -0.32 -0.18 0.19", "N -2.63 0.07 -0.07", "N -1.26 -2.31 -0.07", "N -1.28 -0.74 2.21", "Ga 2.26 -0.60 0.38", "Ga 0.61 2.25 0.38", "Ga 0.62 0.36 -2.32"]}, "elastic_dipole_eV": {"HSE06": [9.3, -1.2, -5.5, -4.8, -8.3, 9.1], "DD-r²SCAN": [9.7, -1.1, -5.5, -5.0, -8.6, 9.3], "r²SCAN": [9.5, -1.0, -5.4, -4.8, -8.3, 9.1]}, "relaxation_volume_Å3": {"HSE06": 0.7, "DD-r²SCAN": 0.8, "r²SCAN": 0.8}, "slopes_of_the_formation_energy": {"meV_per_%_of_biaxial_strain": {"(0 0 1)": {"HSE06": -108, "DD-r²SCAN": -113, "r²SCAN": -110}}, "meV_per_%_of_strain_under_uniaxial_stress": {"[1 0 0], [1 1 0]": {"HSE06": -106, "DD-r²SCAN": -110, "r²SCAN": -106}, "[0 1 0]": {"HSE06": 103, "DD-r²SCAN": 105, "r²SCAN": 101}}}}, {"charge": -1, "net_spin_μB": 0, "structure_in_HSE06": {"point_group_within_0.1_Å": "3m", "in_words": "One B has 1 F at 1.36 Å and 3 N at 1.63 Å, and lies 0.45 Å from a site of Ga, which in the perfect crystal has 4 neighbours at a mean 1.95 Å. One F lies between the sites, with 1 B at 1.36 Å. One N lies between the sites, with 4 Ga at 1.88 to 1.96 Å and 1 F at 2.16 Å. A site of N, which in the perfect crystal has 4 neighbours at a mean 1.95 Å, is empty, with 3 Ga at 2.02 Å and 1 B at 2.40 Å from its middle.", "nearest_atoms_Å": ["B 0.00 0.00 -1.82", "F 0.00 0.00 -0.46", "N 0.00 0.00 1.70", "N 0.00 -1.60 -2.15", "N 1.39 0.80 -2.15", "N -1.39 0.80 -2.15", "Ga 1.60 0.93 1.38", "Ga 0.00 -1.85 1.38", "Ga -1.60 0.93 1.38", "Ga 0.00 0.00 3.66"]}, "elastic_dipole_eV": {"HSE06": [-7.5, -7.5, 23.4, 0.0, 0.0, 0.0], "DD-r²SCAN": [-7.7, -7.7, 24.1, 0.0, 0.0, 0.0], "r²SCAN": [-7.5, -7.5, 23.3, 0.0, 0.0, 0.0]}, "relaxation_volume_Å3": {"HSE06": 2.3, "DD-r²SCAN": 2.3, "r²SCAN": 2.3}, "relaxation_volume_with_the_Fermi_level_at_the_conduction_band_Å3": {"HSE06": -3.9, "DD-r²SCAN": -3.7, "r²SCAN": -3.5}, "slopes_of_the_formation_energy": {"meV_per_%_of_biaxial_strain": {"(0 0 1)": {"HSE06": 263, "DD-r²SCAN": 270, "r²SCAN": 260}}, "meV_per_%_of_strain_under_uniaxial_stress": {"[1 0 0], [1 1 0], [0 1 0]": {"HSE06": 89, "DD-r²SCAN": 91, "r²SCAN": 88}}}}], "levels": [{"transition": "(0/-1)", "above_the_valence_band_eV": {"HSE06": 1.96, "DD-r²SCAN": 2.3, "r²SCAN": 1.42}, "growth_of_its_distance_from_the_valence_band_meV_per_GPa": {"HSE06": 10, "DD-r²SCAN": 10, "r²SCAN": 9}, "growth_of_its_distance_from_the_conduction_band_meV_per_GPa": {"HSE06": 28, "DD-r²SCAN": 28, "r²SCAN": 27}}], "agreement_of_the_methods": "Each of the defect's volumes and slopes has 3 methods. Of the 10 that aren't close to zero, they agree on every sign, and their range is a median 4% of the largest size. They agree on the order of the charges' volumes.", "series_in_HSE06": {"hydrostatic_pressure": {"volume_change_%": [-1.5, 0.0, 1.5], "pressure_GPa": [3.09, 0.0, -2.88], "band_gap_eV": [3.341, 3.225, 3.11], "charge_0": {"change_in_formation_energy_meV": [11, 0, -14], "mean_distance_from_B_to_its_1_nearest_F_Å": [1.377, 1.377, 1.376], "mean_distance_from_F_to_its_1_nearest_B_Å": [1.377, 1.377, 1.376]}, "charge_-1": {"change_in_formation_energy_meV": [41, 0, -44], "mean_distance_from_B_to_its_1_nearest_F_Å": [1.355, 1.356, 1.357], "mean_distance_from_F_to_its_1_nearest_B_Å": [1.355, 1.356, 1.357]}, "(0/-1)_above_the_valence_band_eV": [1.994, 1.934]}, "biaxial_strain_on_(0 0 1)": {"strain_%": [-2.0, -1.0, 0.0, 1.0, 2.0], "stress_GPa": [-9.77, -4.71, 0.0, 4.37, 8.4], "volume_change_per_unit_strain": 1.52, "band_gap_eV": [3.321, 3.282, 3.225, 3.094, 2.944], "rise_of_the_valence_top_beyond_its_mean_slope_meV": [15, 4, 0, 62, 137], "charge_0": {"change_in_formation_energy_meV": [187, 101, 0, -113, -235], "mean_distance_from_B_to_its_1_nearest_F_Å": [1.379, 1.377, 1.377, 1.377, 1.378], "mean_distance_from_F_to_its_1_nearest_B_Å": [1.379, 1.377, 1.377, 1.377, 1.378]}, "charge_-1": {"change_in_formation_energy_meV": [-567, -274, 0, 193, 357], "mean_distance_from_B_to_its_1_nearest_F_Å": [1.363, 1.359, 1.356, 1.353, 1.35], "mean_distance_from_F_to_its_1_nearest_B_Å": [1.363, 1.359, 1.356, 1.353, 1.35]}}, "uniaxial_stress_along_[1 0 0]_unless_another_is_named": {"strain_%": [-1.0, 0.0, 1.0], "stress_GPa": [-3.15, 0.0, 3.02], "volume_change_per_unit_strain": 0.52, "band_gap_eV": [3.206, 3.225, 3.166], "rise_of_the_valence_top_beyond_its_mean_slope_meV": [39, 0, 36], "charge_0": {"direction": ["[0 1 0]", null, "[1 0 0]"], "change_in_formation_energy_meV": [-104, 0, -110], "mean_distance_from_B_to_its_1_nearest_F_Å": [1.378, 1.377, 1.378], "mean_distance_from_F_to_its_1_nearest_B_Å": [1.378, 1.377, 1.378]}, "charge_-1": {"change_in_formation_energy_meV": [-132, 0, 50], "mean_distance_from_B_to_its_1_nearest_F_Å": [1.357, 1.356, 1.355], "mean_distance_from_F_to_its_1_nearest_B_Å": [1.357, 1.356, 1.355]}}}, "run_times": ["HSE06 relaxation and search for lower states of the perfect supercell, in the DFT code (300 atoms): 44 s on one H100.", "HSE06 relaxation and search for lower states, in the DFT code, 2 runs (301 atoms): 46 to 51 s each on one H200.", "HSE06 relaxations and searches for lower states under strain of the perfect supercell, in the DFT code, 4 runs (300 atoms): 83 to 145 s each on one H200.", "HSE06 relaxations and searches for lower states under strain, in the DFT code, 2 runs (301 atoms): 299 to 345 s each on one H200.", "DD-r²SCAN relaxation and search for lower states of the perfect supercell, in the DFT code (300 atoms): 58 s on one H200.", "DD-r²SCAN relaxation and search for lower states, in the DFT code, 2 runs (301 atoms): 73 to 79 s each on one H200.", "r²SCAN relaxation and search for lower states of the perfect supercell, in the DFT code (300 atoms): 103 s on 32 vCPUs (AMD EPYC).", "r²SCAN relaxation and search for lower states, in the DFT code, 2 runs (301 atoms): 202 to 228 s each on 32 vCPUs (Intel Xeon)."]}